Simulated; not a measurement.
{"series": "Reactions of Ta(CH3)3Cl2 in the gas: abstraction at C–H", "what_changes": "the other molecule", "about": "These values are gathered from the members' own records, and the series may have further members that aren't given here. A pair of members is compared in the methods that have both. The methods disagree on it if two put it in opposite orders, each by more than any stated margin, and it's otherwise too close to tell if one is within that margin. Signs are counted likewise. A percentage is null where the mean size is within the margin. Agreement between methods doesn't show that they're right.", "quantities": [{"quantity": "the reaction's enthalpy at 298 K, in kJ/mol", "methods_and_checks": ["Single points in def2-TZVPD in PySCF, on ωB97X-D3(BJ) structures (or in a few cases ωB97X-V's) that the learned potential OrbMol-v2 proposed, with harmonic thermal terms. Each is one reaction of free molecules in the gas, which was listed by rule, and the pair may react faster in another way. Against measurements on small molecules, ωB97M-V missed three of our five marks. Its reaction enthalpies are off by 7 kJ/mol on average (8%) in 27 cases with no transition metal, which passed, and by 20 (24%) in 14 with one, which missed. Its 16 rates of abstraction are off threefold on average, which passed. Its 12 other rates are off twentyfold, and their changes between like cases by 106%, which missed. The worst are its only two of transition metals: Ti(NMe2)4 with NH3 is ten million times too slow, for no known reason, and Fe(CO)4 with H2, which changes spin, 20,000 times too fast. Its 20 activation energies are off by 7 kJ/mol (42%), which missed. In that order CCSD(T), which lacks that Ti case, is off by 6%, 16%, elevenfold, eightfold and 21%. Four more cases have no calculated rate. Nearly all the rates are of silanes and germanes, and none is of Mo, W, Ru, Rh or Ir, nor of an exchange between centres, a silylation, an addition to an oxo or a transfer of O."], "members": [{"member": "Ta(CH3)3Cl2 + Br → Ta(CH2)(CH3)2Cl2 + HBr", "ωB97M-V": 48.7, "PW6B95-D3(BJ)": 39.7, "PBE0-D3(BJ)": 34.9, "r²SCAN-D4": 22.2}, {"member": "Ta(CH3)3Cl2 + CF3 → Ta(CH2)(CH3)2Cl2 + CHF3", "ωB97M-V": -38.3, "PW6B95-D3(BJ)": -34.3, "PBE0-D3(BJ)": -32.7, "r²SCAN-D4": -33.2}, {"member": "Ta(CH3)3Cl2 + CH3 → Ta(CH2)(CH3)2Cl2 + CH4", "ωB97M-V": -31.9, "PW6B95-D3(BJ)": -38.0, "PBE0-D3(BJ)": -33.8, "r²SCAN-D4": -32.7}, {"member": "Ta(CH3)3Cl2 + Cl → Ta(CH2)(CH3)2Cl2 + HCl", "note": "Its own record has doubts.", "ωB97M-V": -24.3, "PW6B95-D3(BJ)": -27.5, "PBE0-D3(BJ)": -30.4, "r²SCAN-D4": -40.8}, {"member": "Ta(CH3)3Cl2 + F → Ta(CH2)(CH3)2Cl2 + HF", "note": "Its own record has doubts.", "ωB97M-V": -153.7, "PW6B95-D3(BJ)": -157.2, "PBE0-D3(BJ)": -156.4, "r²SCAN-D4": -168.0}, {"member": "Ta(CH3)3Cl2 + H → Ta(CH2)(CH3)2Cl2 + H2", "ωB97M-V": -24.3, "PW6B95-D3(BJ)": -29.7, "PBE0-D3(BJ)": -22.7, "r²SCAN-D4": -41.5}, {"member": "Ta(CH3)3Cl2 + NH2 → Ta(CH2)(CH3)2Cl2 + NH3", "ωB97M-V": -40.2, "PW6B95-D3(BJ)": -43.0, "PBE0-D3(BJ)": -42.3, "r²SCAN-D4": -42.8}, {"member": "Ta(CH3)3Cl2 + O → Ta(CH2)(CH3)2Cl2 + OH (O as a triplet)", "note": "Its own record has doubts.", "ωB97M-V": -22.9, "PW6B95-D3(BJ)": -24.7, "PBE0-D3(BJ)": -30.3, "r²SCAN-D4": -47.6}, {"member": "Ta(CH3)3Cl2 + OH → Ta(CH2)(CH3)2Cl2 + H2O", "note": "Its own record has doubts.", "ωB97M-V": -82.8, "PW6B95-D3(BJ)": -85.1, "PBE0-D3(BJ)": -85.6, "r²SCAN-D4": -91.1}], "agreement": {"margin": 4.0, "all methods": {"on_each_member's_sign": {"agree": 9, "disagree": 0}, "on_each_pair's_order": {"agree": 22, "disagree": 8, "too_close_to_tell": 6}}, "PW6B95-D3(BJ) against ωB97M-V": {"on_each_member's_sign": {"agree": 9, "disagree": 0}, "on_each_pair's_order": {"agree": 31, "disagree": 0, "too_close_to_tell": 5}, "mean_difference": -3.34, "mean_absolute_difference_as_percent_of_the_mean_size": 8.2, "mean_absolute_difference_in_changes_between_members_as_percent_of_their_mean_size": 6.9}, "PBE0-D3(BJ) against ωB97M-V": {"on_each_member's_sign": {"agree": 9, "disagree": 0}, "on_each_pair's_order": {"agree": 27, "disagree": 0, "too_close_to_tell": 9}, "mean_difference": -3.29, "mean_absolute_difference_as_percent_of_the_mean_size": 9.4, "mean_absolute_difference_in_changes_between_members_as_percent_of_their_mean_size": 11.0}, "r²SCAN-D4 against ωB97M-V": {"on_each_member's_sign": {"agree": 9, "disagree": 0}, "on_each_pair's_order": {"agree": 22, "disagree": 7, "too_close_to_tell": 7}, "mean_difference": -11.8, "mean_absolute_difference_as_percent_of_the_mean_size": 24.8, "mean_absolute_difference_in_changes_between_members_as_percent_of_their_mean_size": 22.8}}}, {"quantity": "the enthalpy of the fastest path's highest saddle over the free reactants at 298 K, in kJ/mol", "methods_and_checks": ["Single points in def2-TZVPD in PySCF, on ωB97X-D3(BJ) structures (or in a few cases ωB97X-V's) that the learned potential OrbMol-v2 proposed, with harmonic thermal terms. Each is one reaction of free molecules in the gas, which was listed by rule, and the pair may react faster in another way. Against measurements on small molecules, ωB97M-V missed three of our five marks. Its reaction enthalpies are off by 7 kJ/mol on average (8%) in 27 cases with no transition metal, which passed, and by 20 (24%) in 14 with one, which missed. Its 16 rates of abstraction are off threefold on average, which passed. Its 12 other rates are off twentyfold, and their changes between like cases by 106%, which missed. The worst are its only two of transition metals: Ti(NMe2)4 with NH3 is ten million times too slow, for no known reason, and Fe(CO)4 with H2, which changes spin, 20,000 times too fast. Its 20 activation energies are off by 7 kJ/mol (42%), which missed. In that order CCSD(T), which lacks that Ti case, is off by 6%, 16%, elevenfold, eightfold and 21%. Four more cases have no calculated rate. Nearly all the rates are of silanes and germanes, and none is of Mo, W, Ru, Rh or Ir, nor of an exchange between centres, a silylation, an addition to an oxo or a transfer of O."], "members": [{"member": "Ta(CH3)3Cl2 + Br → Ta(CH2)(CH3)2Cl2 + HBr", "ωB97M-V": 41.9, "PW6B95-D3(BJ)": 31.0, "PBE0-D3(BJ)": 22.6, "r²SCAN-D4": 10.1}, {"member": "Ta(CH3)3Cl2 + CF3 → Ta(CH2)(CH3)2Cl2 + CHF3", "ωB97M-V": 26.2, "PW6B95-D3(BJ)": 23.6, "PBE0-D3(BJ)": 18.0, "r²SCAN-D4": 11.7}, {"member": "Ta(CH3)3Cl2 + CH3 → Ta(CH2)(CH3)2Cl2 + CH4", "ωB97M-V": 38.7, "PW6B95-D3(BJ)": 27.6, "PBE0-D3(BJ)": 23.6, "r²SCAN-D4": 24.1}, {"member": "Ta(CH3)3Cl2 + Cl → Ta(CH2)(CH3)2Cl2 + HCl", "note": "Its own record has doubts.", "ωB97M-V": -17.8, "PW6B95-D3(BJ)": -28.8, "PBE0-D3(BJ)": -37.1, "r²SCAN-D4": -54.1}, {"member": "Ta(CH3)3Cl2 + H → Ta(CH2)(CH3)2Cl2 + H2", "ωB97M-V": 28.7, "PW6B95-D3(BJ)": 19.8, "PBE0-D3(BJ)": 16.0, "r²SCAN-D4": 0.1}, {"member": "Ta(CH3)3Cl2 + NH2 → Ta(CH2)(CH3)2Cl2 + NH3", "ωB97M-V": 16.8, "PW6B95-D3(BJ)": 16.3, "PBE0-D3(BJ)": 10.8, "r²SCAN-D4": 4.1}, {"member": "Ta(CH3)3Cl2 + O → Ta(CH2)(CH3)2Cl2 + OH (O as a triplet)", "note": "Its own record has doubts.", "ωB97M-V": -125.2, "PW6B95-D3(BJ)": -127.4, "PBE0-D3(BJ)": -134.5, "r²SCAN-D4": -172.5}, {"member": "Ta(CH3)3Cl2 + OH → Ta(CH2)(CH3)2Cl2 + H2O", "note": "Its own record has doubts.", "ωB97M-V": -34.6, "PW6B95-D3(BJ)": -33.6, "PBE0-D3(BJ)": -39.4, "r²SCAN-D4": -56.8}], "agreement": {"margin": 4.0, "all methods": {"on_each_member's_sign": {"agree": 7, "disagree": 0, "too_close_to_tell": 1}, "on_each_pair's_order": {"agree": 22, "disagree": 0, "too_close_to_tell": 6}}, "PW6B95-D3(BJ) against ωB97M-V": {"on_each_member's_sign": {"agree": 8, "disagree": 0}, "on_each_pair's_order": {"agree": 24, "disagree": 0, "too_close_to_tell": 4}, "mean_difference": -5.78, "mean_absolute_difference_as_percent_of_the_mean_size": 14.6, "mean_absolute_difference_in_changes_between_members_as_percent_of_their_mean_size": 10.1}, "PBE0-D3(BJ) against ωB97M-V": {"on_each_member's_sign": {"agree": 8, "disagree": 0}, "on_each_pair's_order": {"agree": 25, "disagree": 0, "too_close_to_tell": 3}, "mean_difference": -11.8, "mean_absolute_difference_as_percent_of_the_mean_size": 28.7, "mean_absolute_difference_in_changes_between_members_as_percent_of_their_mean_size": 11.4}, "r²SCAN-D4 against ωB97M-V": {"on_each_member's_sign": {"agree": 7, "disagree": 0, "too_close_to_tell": 1}, "on_each_pair's_order": {"agree": 23, "disagree": 0, "too_close_to_tell": 5}, "mean_difference": -26.0, "mean_absolute_difference_as_percent_of_the_mean_size": 63.0, "mean_absolute_difference_in_changes_between_members_as_percent_of_their_mean_size": 24.3}}}]}